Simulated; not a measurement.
{"formula": "BiRh3O6", "space_group": "Cmmm", "property": "orbital make-up of the electronic states", "method": {"name": "r²SCAN, with Löwdin's projections of the states", "program": "our DFT code", "known_error": "In our tests on 61 crystals, our DFT code and VASP agreed within 0.05 eV on a centre and 1 point on a share nine times in ten, but another choice of orbitals often changes a share by 10 to 60% of itself, and typically moves a centre by 0.1 eV, or by 0.3 for an early metal's d and 0.7 for a metal's p."}, "notes": ["Our DFT code projects the states on free atoms' orbitals, made orthogonal by Löwdin's method, and our own script averages over energy, so counts and shares are approximate.", "A shell's centre is the mean energy of the middle 80% of its filled states, over all its element's atoms, and its marks are the means around their 10% and 90% points. Its count includes its share of the bonds, so a formally empty shell has one too.", "What a shell has below the lowest energy that is counted, as in the 2s bands of N, O and F, is left out, so its count can be short.", "Energies are from the Fermi level, and states are counted down to −12 eV, or −17 for Bi 6s. A shell may have gaps between its marks, so its centre is a mean and needn't be a level. Weight in a distant band can pull a mark far out, and the centre too.", "Densities of states are of both spins, and are converged to about 5%, except beside narrow peaks and in dips. Those at the Fermi level are averaged over about 0.1 eV, so beside a steep edge they take in its tail.", "The rest of the states lies in shells that aren't named, such as most elements' outer s, or in no orbital, as between the atoms. Most metals' empty p shells aren't projected on, so their neighbours' counts and shares take in part of that weight.", "These states are calculated without spin–orbit coupling, which would split Bi 6p."], "values": {"filled_shells": {"Bi 6s": {"electrons_per_atom": 1.7, "centre_eV": -9.87, "lower_mark_eV": -11.6, "upper_mark_eV": -2.9}, "Bi 6p": {"electrons_per_atom": 1.3, "centre_eV": -5.41, "lower_mark_eV": -7.8, "upper_mark_eV": -1.0}, "Rh 4d": {"electrons_per_atom": 7.3, "centre_eV": -2.73, "lower_mark_eV": -6.9, "upper_mark_eV": -0.8}, "O 2p": {"electrons_per_atom": 4.9, "centre_eV": -5.08, "lower_mark_eV": -7.4, "upper_mark_eV": -2.0}}, "states_at_the_fermi_level_per_eV_per_atom": 0.41, "mean_states_per_eV_per_atom_in_ranges_from_the_fermi_level": {"−1.5 to 0 eV": 0.78, "−0.3 to 0 eV": 0.23, "0 to 0.3 eV": 0.39, "0 to 1.5 eV": 0.26}, "shares_at_the_fermi_level_percent": {"Rh 4d": 52, "O 2p": 38, "Bi 6s": 5, "Bi 6p": 1, "the rest": 4}, "states_at_the_fermi_level_per_eV_per_atom_of_its_element": {"Bi 6s": 0.21, "Bi 6p": 0.05, "Rh 4d": 0.71, "O 2p": 0.26}}, "structure": {"cell": {"a": 7.198, "b": 10.195, "c": 3.208}, "sites": [["Bi", "2a", 0, 0, 0], ["Rh", "2b", 0.5, 0, 0], ["Rh", "4f", 0.25, 0.25, 0.5], ["O", "4j", 0, 0.1657, 0.5], ["O", "8p", 0.2025, 0.3699, 0]], "relaxed_in": "r²SCAN", "starting_structure": "a guess, made by putting other elements into another crystal's structure, and relaxing or resizing it with learned potentials"}, "ground_state": {"method": "r²SCAN", "program": "our DFT code", "energy_above_hull_meV_per_atom": 3, "magnetic_order": "none"}, "notes_on_the_results": {"notes": ["Within 1.5 eV of the Fermi level the density of states, per eV and atom and averaged over about 0.1 eV, is highest (1.51) at −1.20 eV. It stays above half of that from −1.93 to −0.73 eV, which reaches beyond those 1.5 eV. Within 1.5 eV of the Fermi level it is lowest (0.066) at +0.95 eV."]}, "run_times": {"this_property": ["Our DFT code, r²SCAN single point with density of states (10 atoms, 396 k-points, 2,420-point k-mesh for the density of states): 21 s on 16 vCPUs (AMD EPYC)."]}}